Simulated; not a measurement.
{"series": "Diffusion of the Ni interstitial along interfaces of NiSi2 (fluorite)", "what_changes": "the liner or cap", "about": "These values are gathered from the members' own records, and the series may have further members that aren't given here. A pair of members is compared in the methods that have both. The methods disagree on it if two put it in opposite orders, each by more than any stated margin, and it's otherwise too close to tell if one is within that margin. Signs are counted likewise. A percentage is null where the mean size is within the margin. Agreement between methods doesn't show that they're right.", "quantities": [{"quantity": "migration barrier in the easiest direction, in eV"}, {"quantity": "segregation energy of the lowest state, in eV (negative where it's bound)"}, {"quantity": "migration barrier in the easiest direction less the perfect crystal's, in eV"}, {"quantity": "activation energy of that mover's dilute flux in the easiest direction less the perfect crystal's, in eV (with the segregation energy counted)", "methods_and_checks": ["r²SCAN forms and saddles in the DFT code, from a learned potential's search, with the other methods as single points on those structures, scaled to their own lattices. They're at 0 K, with one defect in a small periodic cell. Each migration barrier counts from the lowest state in its own cell, so an interface that binds the mover can have a higher one than the crystal and still carry more. A migration barrier leaves out the cost of forming the defect. Antisites weren't sought beside a guest, while one of the host's own defects stands for any small group that was found with that atom less or more. Guests weren't tried inside the liner or cap. This sort missed its lab check, of activation energies along wires' interfaces. Differences between liners or caps were off by 0.39 eV, or 128% of their measured size. Real liners and caps are often amorphous, and ours are crystals. "], "members": [{"member": "coincidence interface of Si-terminated NiSi2(111) with N-terminated TiN(111)", "note": "For the Ni interstitial, in the perfect crystal: its route in any direction passes a form with an atom on another element's site, and such routes weren't sought systematically. The clean interface already has Si on a site of the crystal's Ni (1.7 Å from the plane) and Ni on a site of the crystal's Si (4.1 Å from the plane). Sites here are named by their atoms in the clean cell. So a guest or vacancy in such an atom's place is really on the other sublattice, and its binding includes that antisite's removal, while the other element in its place restores the crystal's order.", "r²SCAN": -1.95, "PBEsol": -1.9, "RPBE": -1.58}, {"member": "coincidence interface of Si-terminated NiSi2(111) with O-terminated α-quartz SiO2(0001)", "note": "For the Ni interstitial, in the perfect crystal: its route in any direction passes a form with an atom on another element's site, and such routes weren't sought systematically. The clean interface already has Ni on a site of the crystal's Si (4.9 Å from the plane). Sites here are named by their atoms in the clean cell. So a guest or vacancy in such an atom's place is really on the other sublattice, and its binding includes that antisite's removal, while the other element in its place restores the crystal's order.", "r²SCAN": -1.52, "PBEsol": -1.25, "RPBE": -1.09}, {"member": "coincidence interface of Si-terminated NiSi2(111) with Si-terminated 3C-SiC(111)", "note": "At the interface its lowest form is Ni on Si and what that has displaced, which in r²SCAN is 0.37 eV under the lowest listed one with no antisite. For the Ni interstitial, at the interface: its lowest form has an atom on another element's site, and might come apart. For the Ni interstitial, in the perfect crystal: its route in any direction passes a form with an atom on another element's site, and such routes weren't sought systematically.", "r²SCAN": -1.07, "PBEsol": -0.95, "RPBE": -0.85}, {"member": "coincidence interface of Si-terminated NiSi2(111) with Ta-terminated WC-type TaN(0001)", "note": "For the Ni interstitial, at the interface: its route along [-101] passes a form with an atom on another element's site, and such routes weren't sought systematically. For the Ni interstitial, in the perfect crystal: its route in any direction passes a form with an atom on another element's site, and such routes weren't sought systematically.", "r²SCAN": -1.91, "PBEsol": -1.85, "RPBE": -1.76}, {"member": "coincidence interface of Si-terminated NiSi2(111) with Ti-terminated TiN(111)", "note": "For the Ni interstitial, at the interface: its route along [-101] passes a form with an atom on another element's site, and such routes weren't sought systematically. For the Ni interstitial, in the perfect crystal: its route in any direction passes a form with an atom on another element's site, and such routes weren't sought systematically.", "r²SCAN": -1.75, "PBEsol": -1.72, "RPBE": -1.61}], "agreement": {"margin": 0.05, "all methods": {"on_each_member's_sign": {"agree": 5, "disagree": 0}, "on_each_pair's_order": {"agree": 8, "disagree": 0, "too_close_to_tell": 2}}, "PBEsol against r²SCAN": {"on_each_member's_sign": {"agree": 5, "disagree": 0}, "on_each_pair's_order": {"agree": 9, "disagree": 0, "too_close_to_tell": 1}, "mean_difference": 0.106, "mean_absolute_difference_as_percent_of_the_mean_size": 6.5, "mean_absolute_difference_in_changes_between_members_as_percent_of_their_mean_size": 25.6}, "RPBE against r²SCAN": {"on_each_member's_sign": {"agree": 5, "disagree": 0}, "on_each_pair's_order": {"agree": 8, "disagree": 0, "too_close_to_tell": 2}, "mean_difference": 0.262, "mean_absolute_difference_as_percent_of_the_mean_size": 16.0, "mean_absolute_difference_in_changes_between_members_as_percent_of_their_mean_size": 37.2}}}]}